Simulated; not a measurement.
{"film": "amorphous In–Zn oxide (In:Zn = 2:1)", "defect": "an added N₂ molecule", "series": "N₂ molecules in amorphous In–Zn oxide (In:Zn = 2:1), from site to site", "method": "Plane-wave PAW DFT in our DFT code, at the one k-point (¼, ¼, ¼) and at the film's own fixed lattice. r²SCAN found the structures, with the middle of a smooth cutoff at 330 eV in the searches and then at 540 eV. HSE06, DD-PBE0 and HISS are single points at those structures, at 510 eV. DD-PBE0 has 1/ε∞ = 0.246 of exact exchange, by the film's calculated ε∞, and HISS is a double range-separated hybrid. An even number of electrons was relaxed without spin, and then tested for a lower magnetic state in r²SCAN, but not in the hybrids. \"HSE06, relaxed\" is no single point, but has each structure converged again in HSE06. At each charge DFT relaxed starting structures about the site. Where a first round of those gave a form of the wanted sort, with an even number of electrons, a learned potential proposed more. The lowest form of that sort was taken, which needn't be the lowest in the cell. Where hops were searched, it then settled, step by step, into any lower minimum that it reaches with its charge kept, either over less than 0.2 eV or, if that minimum is no hop away, by a way no higher than its lowest hop. The film wasn't annealed about it. Only whole, neutral N₂ was searched. The first starts lay within about 3.5 Å of the chosen O, and were followed wherever they relaxed to. No dispersion correction was added, which would lower a molecule's energy in the film. Its turning and rattling are treated as harmonic vibrations, which is crude in a wide void. A hop moves the defect by over 1.5 Å, or changes which anions are bonded to each other. It keeps its charge all the way, and in r²SCAN has a barrier back of at least 0.15 eV. Ways on which the charge leaves for a band weren't aimed at, and don't count. A hop may only cross the void that it's in, and leaving that can take several times as much, so the lowest doesn't show how mobile it is. It starts beside its cell's widest void, so the barriers to leaving that are probably higher than those between narrower places. A hop's barrier is r²SCAN's highest saddle over the start, with no zero-point energy or correction for images. Where it has several, those within 0.1 eV of that one were tested too, and some lower ones, as where its prefactor is large. Its rate adds the waiting time over any of them that lengthens the wait by a quarter or more in some method. An untested one may still be the slowest. A rate is along that one way, and counts no time in any minimum but the start. A hop's end may fall further. A single hop may be undone, so these aren't the activation energies of diffusion. Climbing-image nudged elastic bands (NEBs) ran towards the likeliest neighbouring minima. A saddle was sought at each hump, and any that converged was relaxed down both sides, until saddles, or NEBs with no hump, joined the two ends, or a few rounds had run. The lowest hops found are given, with each sort of end in turn. Rates are from harmonic transition-state theory with quantum modes and no thermal expansion, times Skodje and Truhlar's tunnelling factor for a parabolic barrier. A prefactor is one saddle's rate divided by exp(−barrier/kT), so it includes the zero-point energy, which the barrier leaves out. Every method's rate has r²SCAN's prefactor, in which any other mode within 15 cm⁻¹ of zero counts as 15. The modes are the whole cell's, at the lower cutoff. Structures and charges are r²SCAN's. A way that was still unjoined after a few rounds of NEBs was dropped, unless those put it under every joined hop, in which case more were run. In, Ga and Zn count as bonded to O, F or N within 2.65, 2.35 and 2.5 Å, and to Cl within 0.35 more. Two anions are bonded within 2.1 Å, or 2.3 with Cl. A metal's count of O leaves out an added O₂. Its bond to O is broken or made if it passes that length by 0.15 Å on both sides.", "film's_making": "The film is modelled by 8 cubic, periodic and stoichiometric cells of 168 atoms, with no surface and no hydrogen of their own. A learned potential cooled each from a melt, at 30 K/ps from 1,900 to 700 K, at no pressure. Most compositions were cooled more slowly, but those like this one then tend to crystallise. r²SCAN relaxed the cells to zero pressure, though a cube keeps a shear stress of about 1 GPa, and aged them: it put a vacancy (neutral, and +2) or a proton at each O, or a hydride beside each metal atom, relaxed, undid that and relaxed again, and kept any form that was over 0.04 eV lower with no O–O or metal–metal bond. A wider search can still find lower ones. A sputtered or ALD film isn't made so, and its structure may differ.", "known_errors": "At 14 sites of seven such defects in two compositions, r²SCAN's search was repeated with about twice the starts and paths. Two, of F and Cl in an O's place, found lower starts and hadn't ended. Of the others' 14 lowest barriers, eight stayed within 0.05 eV, and six fell, by 3 to 23%, so a lower hop is often missed. Converged again in cells four times as large, in r²SCAN at the lower cutoff, 13 barriers moved by 0.06 eV (root mean square; 4% of their mean), and one of them by about 20%. Another, which moves 26 atoms, didn't converge there. At the same structures, 94 r²SCAN barriers, none of them O₂'s, differed in VASP by 0.05 eV (root mean square; 4% of their mean), and the oxide ion's by 9%. Against the RPA at the same structures, 131 barriers of F, Cl, N₂ and the oxide ion differed by 8% in r²SCAN, 4% in HSE06, 5% in DD-PBE0 and 14% in HISS (root mean squares, over their mean of 1.3 eV). These defects' prefactors weren't tested, and nor was the harmonic approximation.", "lab_check": "We know of no measured barrier or rate that is surely this defect's, so these values are unchecked.", "cell": {"atoms": "In48 Zn24 O96", "side_Å": 12.98, "film's_density_g/cm³": 6.48}, "site": "cell 5, site 146, an O that was chosen beside its cell's widest void", "charges": [{"charge": "0", "start": {"it_is": "an N₂ molecule", "bonds": ["N–N at 1.100 Å"], "its_anions": [{"atom": "N", "its_metals_(and_how_many_O_each_has)": "Zn at 2.14 Å (4 O)", "Bader_charge_e": -0.1}, {"atom": "N", "its_metals_(and_how_many_O_each_has)": "Zn at 2.24 Å (4 O)", "Bader_charge_e": -0.05}]}, "search": "12 relaxations at neighbouring places, 12 NEBs and 11 saddles, some of which may be the same", "hops": [{"hop": "N₂ moves to another place", "its_move_Å": 3.04, "saddles_on_the_way": 2, "film's_change": {"furthest_move": "N by 3.05 Å", "move_over_0.5_Å": "2 N, 1 O and 2 Zn", "bonds_broken": "1 In–O", "bonds_made": "2 Zn–O"}, "saddle": {"its_unstable_mode_moves_most": "N", "bonds": ["N–N at 1.097 Å"], "its_anions": [{"atom": "N", "its_metals_(and_how_many_O_each_has)": "none", "Bader_charge_e": -0.02}, {"atom": "N", "its_metals_(and_how_many_O_each_has)": "In at 2.60 Å (6 O)", "Bader_charge_e": -0.07}], "atoms_within_3.5_Å_of_the_moving_N_xyz": "N 0.00 0.00 0.00; N -0.16 -0.82 -0.71; Zn -2.24 -0.51 1.11; O 2.02 -1.39 1.00; O -2.67 0.31 -0.70; O -0.97 -1.08 2.44; Zn 0.51 -2.17 1.79; O 2.28 1.36 -1.23; O -0.01 0.95 -2.81; Zn 1.29 2.70 -0.09; In 1.80 -0.43 -2.37; O -0.63 3.21 -0.53; In 2.82 0.28 1.89; In -2.51 2.40 0.02", "imaginary_wavenumber_cm⁻¹": 73}, "end": {"it_is": "an N₂ molecule", "bonds": ["N–N at 1.102 Å"], "its_anions": [{"atom": "N", "its_metals_(and_how_many_O_each_has)": "Zn at 2.40 Å (4 O), In at 2.57 Å (6 O)", "Bader_charge_e": -0.09}, {"atom": "N", "its_metals_(and_how_many_O_each_has)": "none", "Bader_charge_e": -0.08}]}, "end_over_the_start_eV": {"r²SCAN": 0.43, "HSE06": 0.51, "DD-PBE0": 0.5, "HISS": 0.61}, "barrier_eV": {"r²SCAN": 0.73, "HSE06": 0.63, "DD-PBE0": 0.63, "HISS": 0.62, "HSE06, relaxed": 0.65}, "barrier's_range_across_methods": {"eV": 0.11, "percent_of_their_mean": 17}, "zero-point_change_eV": -0.02, "other_saddles_that_slow_it": [{"over_r²SCAN's_highest_eV": {"r²SCAN": -0.17, "HSE06": -0.06, "DD-PBE0": -0.06, "HISS": -0.03}, "imaginary_wavenumber_cm⁻¹": 99, "zero-point_change_eV": -0.01, "prefactor_THz": {"100 °C": 11.0, "250 °C": 11.0, "400 °C": 11.0}}], "rates": {"100 °C": {"prefactor_THz": 60.0, "log10_of_the_rate_per_second": {"r²SCAN": 3.9, "HSE06": 5.0, "DD-PBE0": 5.0, "HISS": 4.9, "HSE06, relaxed": 4.7}, "range_in_decades": 1.0}, "250 °C": {"prefactor_THz": 62.0, "log10_of_the_rate_per_second": {"r²SCAN": 6.7, "HSE06": 7.3, "DD-PBE0": 7.3, "HISS": 7.3, "HSE06, relaxed": 7.1}, "range_in_decades": 0.6}, "400 °C": {"prefactor_THz": 64.0, "log10_of_the_rate_per_second": {"r²SCAN": 8.2, "HSE06": 8.6, "DD-PBE0": 8.6, "HISS": 8.5, "HSE06, relaxed": 8.4}, "range_in_decades": 0.3}}, "notes": ["At the end, relaxing in HSE06 led to another structure, with a move of 0.5 Å, so that has no value.", "In HISS there is little or no barrier back, so the end wouldn't last.", "Its rates count the other saddle given too, while the barrier and the prefactor beside them are those of r²SCAN's highest alone. A height over it is from single points at both saddles, as the search left them, with spin tested only at a narrow gap. Relaxed HSE06 takes HSE06's."]}], "barriers_of_the_other_hops_that_were_found,_in_r²SCAN_at_the_lower_cutoff_eV": [1.18]}], "note_on_the_runs": "A run of rough relaxations has up to four, with the time of all and the steps of the longest.", "run_times": ["rough r²SCAN relaxations of a search, in our DFT code, 3 runs (170 atoms): 861 to 1,121 s each on 4 vCPUs (AMD EPYC 9755).", "rough r²SCAN bands, with their saddles and descents, in our DFT code, 12 runs (170 atoms): 291 to 4,286 s each on 4 vCPUs (AMD EPYC, AMD EPYC 9755, Intel Xeon).", "r²SCAN saddle search and single point, in our DFT code (170 atoms): 351 s on 8 vCPUs (AMD EPYC 9755).", "single points in HSE06, DD-PBE0, HISS, with the search for lower states, in our DFT code, 2 runs (170 atoms): 39 to 40 s each on one H100.", "HSE06 saddle search and single point, in our DFT code (170 atoms): 36 s on one H100.", "r²SCAN relaxation and single point, in our DFT code (170 atoms): 271 s on 8 vCPUs (AMD EPYC 9755).", "HSE06 relaxation and single point, in our DFT code (170 atoms): 33 s on one H100.", "the whole cell's rough r²SCAN force constants, by finite differences, in our DFT code, 3 runs (170 atoms): 201 to 229 s each on one H100.", "single points in r²SCAN, HSE06, DD-PBE0, HISS, with the search for lower states, in our DFT code, 2 runs (170 atoms): 42 to 76 s each on one H100."]}